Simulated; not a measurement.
{"formula": "La8IrGa3", "space_group": "P6_3mc", "property": "plasma frequency and Fermi velocity", "method": {"name": "r²SCAN", "program": "The DFT code and BoltzTraP2 26.3.1", "known_error": "In our tests on 28 metals, its plasma frequencies missed the measured ones by 13% in the median and were mostly too high, most of all in the magnets Fe and FeSn, at 1.7 and 2.6 times the measured."}, "notes": ["BoltzTraP2 interpolated the bands from 1260 irreducible k-points. The sums over the Fermi surface are at 300 K, without spin–orbit coupling. The plasma frequency is Drude's, unscreened. All electrons are taken to have one mean free path λ, which isn't calculated. Correlations that make electrons heavier are left out."], "structure": {"cell": {"a": 10.347, "c": 7.815}, "sites": [["La", "2a", 0, 0, 0], ["La", "2b", "1/3", "2/3", 0.0942], ["La", "6c", 0.1659, 0.8341, 0.8133], ["La", "6c", 0.458, 0.542, 0.4909], ["Ir", "2b", "1/3", "2/3", 0.7358], ["Ga", "6c", 0.1665, 0.8335, 0.2199]], "relaxed_in": "r²SCAN", "starting_structure": "a guess, made by putting other elements into a known structure and scaling its cell"}, "values": {"plasma_frequency_eV": 1.22, "rms_fermi_velocity_1e5_m_per_s": 1.94, "resistivity_times_mean_free_path_1e-16_ohm_m2": 69.6, "lowest_plasma_frequency_eV": 1.21, "highest_plasma_frequency_eV": 1.23, "resistivity_times_mean_free_path_along_best_axis_1e-16_ohm_m2": 64.5, "resistivity_times_mean_free_path_along_worst_axis_1e-16_ohm_m2": 72.4}, "ground_state": {"method": "r²SCAN", "program": "dft", "energy_above_hull_meV_per_atom": 0, "magnetic_order": "none"}, "notes_on_the_results": {"notes": ["The plasma frequency is 1.21 eV in the ab plane and 1.23 along c, with a root mean square of 1.22. On their own k-mesh, these sums have 0.45 states per eV and atom at the Fermi level.", "The resistivity times λ is 72.4 × 10⁻¹⁶ Ω m² in the ab plane and 64.5 along c, with a harmonic mean of 69.6."]}, "run_times": {"this_property": ["r²SCAN single point with band energies, 12 runs (24 atoms, 80 k-points): from 33 s (bands at 20 k-points) to 10 min (bands at 630 k-points) on 16 vCPUs, summing to 48 min.", "BoltzTraP2, band interpolation and Boltzmann transport, 6 runs (24 atoms, 13 bands): from 3 s (20 irreducible k-points) to 21 s (1,260 irreducible k-points) on 4 vCPUs, summing to 49 s.", "Together these used 13 vCPU-hours."]}}